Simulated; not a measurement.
{"material": "P6₃/mmc PtSb(10-10) on P6₃cm YInO₃(11-20)", "family": "metals on semiconductors and insulators", "design": {"substrate": "YInO3", "film": "PtSb", "fit": 1}, "method": "One abrupt interface between two stoichiometric slabs in vacuum, at 0 K, with the film strained to the substrate. Indices are on the axes of each space group's standard setting. Each crystal was relaxed beforehand in r²SCAN+rVV10 in VASP. The learned potential PET-MAD ranked its faces and endings, and with D3 chose the arrangement, and but for magnetic metals and some other magnets set the film's thinning and inner displacements and each slab's far face, which DFT holds as they are. r²SCAN+rVV10 in our DFT code (PAW, 480 eV, dipole correction) relaxed up to 6 Å on each side of the interface, and the same atoms of each slab alone, for up to three pairs of endings. The values are those of the pair with the highest work of separation less the cost of its two cuts, which is the potential's less what the bare slabs gain in DFT. Band edges are those of the unstrained bulk crystals in HSE06, plus any spin–orbit shift from r²SCAN in VASP, lined up by the atoms' potentials in each slab's middle, and followed to the interface along any field there.", "check_against_measurements": {"summary": "The barriers were compared with published measurements on 249 pairs, whatever face was measured and with a pair's two barriers related by its measured gap, and were 0.45 eV off for electrons and 0.53 for holes (root mean square), with the largest misses on wide gaps. Their differences between two substrates under one metal beat predicting none, though for electrons only narrowly without the gaps of over 5 eV, but those between two metals on one substrate didn't: they were 0.44 eV off against 0.38, though 70% of those measured at 0.2 eV or more had the right sign. The works were compared with those of 62 pairs, mostly from liquid drops on ceramics or glass and then raised by 28% (the median by which the solid metals' calculated surface energies exceed their liquids' measured surface tensions), and were 0.76 J/m² too high on average, most of all on nitrides, SiC and diamond, and their differences were worse than predicting none (1.04 against 0.54 J/m²). The dipole is unchecked. Where two metals' barriers were calculated to differ by 0.65 eV or more, the measured difference was typically a third of that, so a ranking of metals is the calculation's, and may not hold in real contacts. The 25 electron barriers that were calculated at 0.6 eV or less, with 1.5 eV or more for holes, were 0.5 eV too low on average. About a fifth of the library was added after this comparison: most of its magnets, ordered alloys and semimetals, every crystal of over 24 atoms, and those with Pr, Nd or a noble gas. Eleven electron barriers with those metals, seven of them Cr's, were then 0.77 eV off, or 0.43 without Cr on BN, which was 2.2 eV too low. Three more were stopped unfinished.", "properties": {"electron barrier": {"bar": "missed, with an error in a change of substrate of 0.63 eV, against a bar of 0.40 and 1.31 for predicting no change", "least_change_taken_as_resolved": "0.65 eV"}, "hole barrier": {"bar": "missed, with an error in a change of substrate of 0.80 eV, against a bar of 0.40 and 1.71 for predicting no change", "least_change_taken_as_resolved": "0.8 eV"}}, "failed": {"a barrier's change between two metals on one substrate": "an error of 0.44 eV, against a bar of 0.40 and 0.38 for predicting no change", "work of separation": "an error in a change of 1.04 J/m², against a bar of 0.45 and 0.54 for predicting no change"}}, "known_limit": "Against measurements of liquid metals on crystals with a gap, this method's works of separation did worse than predicting no change. They are those of ideal, clean faces, and can be many times the measured ones, above all on diamond, SiC and nitrides.", "warnings": ["Only those faces of YInO₃ that have small cells were tried, so it may have one of lower energy.", "Nothing tests how far the two crystals would react in time, or whether this interface could be grown. Other faces, endings or oxygen contents can give very different values."], "substrate": {"formula": "YInO3", "space_group": "P6_3cm", "lattice_lengths_A": [6.275, 6.275, 12.263], "face": "(11-20)", "cells_in_the_ending": 1, "outer_planes_before_relaxing": "In₃O₅, O at 0.4 Å, Y₆O₆ at 1.2 Å, In₃O₅ at 2.2 Å", "on_the_relaxed_bare_face": "each element's outermost atom lies at a depth of 0.0 Å for O, 0.2 Å for In and 1.2 Å for Y", "hse06_gap_eV": 3.57, "r2scan_rvv10_gap_without_spin_orbit_coupling_eV": 2.59, "spin_orbit_coupling_included": true, "bare_ionisation_energy_eV": 6.85, "bare_electron_affinity_eV": 3.27}, "film": {"formula": "PtSb", "space_group": "P6_3/mmc", "lattice_lengths_A": [4.16, 4.16, 5.52], "face": "(10-10)", "cells_in_the_ending": 1, "outer_planes_before_relaxing": "Sb, Pt₂ at 1.2 Å, Sb at 2.4 Å", "on_the_relaxed_bare_face": "each element's outermost atom lies at a depth of 0.0 Å for Sb and 1.2 Å for Pt", "note": "The lattice lengths are the unstrained crystal's, and the bare levels the strained film's.", "bare_work_function_eV": 4.62}, "fit": "6 cells of PtSb(10-10) on 1 of YInO₃(11-20), with [0001] along [1-100], in 133.3 Å² and 276 atoms; the film is strained by −1.6% and −1.7% in the plane and +1.9% along its normal", "values": {"electron_barrier_eV": 0.48, "hole_barrier_eV": 3.09, "work_of_separation_J_per_m2": 0.71, "shortest_distance_across_A": 2.04, "interface_dipole_eV": 0.86}, "standard_errors": {}, "definitions": {"electron_barrier_eV": "The substrate's conduction edge less the Fermi level.", "hole_barrier_eV": "The Fermi level less the substrate's valence edge.", "work_of_separation_J_per_m2": "The energy to part the interface into two relaxed slabs, with the film still strained.", "shortest_distance_across_A": "The shortest distance between an atom of the substrate and one of the film.", "interface_dipole_eV": "How far joining raises the film's levels against the substrate's, from where a common vacuum level puts them."}, "search": ["the learned potential PET-MAD, with D3's dispersion, relaxed 32 placings, and has a work of separation of 0.77 J/m² for this one", "YInO₃ ends, before relaxing and in one cell of its face, in In₃O₅, O at 0.4 Å, Y₆O₆ at 1.2 Å, In₃O₅ at 2.2 Å", "PtSb ends, before relaxing and in one cell of its face, in Sb, Pt₂ at 1.2 Å, Sb at 2.4 Å"], "other_endings": [], "bonding": "shortest distance across 2.04 Å (Sb–O, the film's atom first); contacts within 1.17 times their covalent radii and 0.7 Å of both atoms' shortest: Sb–O 3.0 per nm² at 2.04–2.15 Å, Pt–In 3.0 per nm² at 2.74–2.89 Å", "structure": {"cell_A": [[10.869, 0.0, 0.0], [0.0, 12.263, 0.0], [0.0, 0.0, 46.08]], "symbols": "O O O In In In O O O Y Y Y Y Y Y O O O O O O O O O In In In O O O O O O In In In O O O Y Y Y Y Y Y O O O O O O O O O In In In O O O O O O In In In O O O Y Y Y Y Y Y O O O O O O O O O In In In O O O O O O In In In O O O Y Y Y Y Y Y O O O O O O O O O In In In O O O O O O In In In O O O Y Y Y Y Y Y O O O O O O O O O In In In O O O O O O In In In O O O Y Y Y Y Y Y O O O O O O O O O In In In O O O Sb Pt Pt Sb Sb Pt Pt Sb Sb Pt Pt Sb Sb Pt Pt Sb Sb Pt Pt Sb Sb Pt Pt Sb Sb Pt Pt Sb Sb Pt Pt Sb Sb Pt Pt Sb Sb Pt Pt Sb Sb Pt Pt Sb Sb Pt Pt Sb Sb Pt Pt Sb Sb Pt Pt Sb Sb Pt Pt Sb Sb Pt Pt Sb Sb Pt Pt Sb Sb Pt Pt Sb Sb Pt Pt Sb Sb Pt Pt Sb Sb Pt Pt Sb Sb Pt Pt Sb Sb Pt Pt Sb Sb Pt Pt Sb", "substrate_atoms": 180, "positions_from_the_learned_potential_A": [[0.0, 7.45, 6.53], [7.38, 11.36, 6.67], [3.5, 11.36, 6.67], [0.0, 9.47, 6.78], [7.25, 9.35, 6.79], [3.63, 9.35, 6.79], [7.14, 7.33, 6.71], [3.74, 7.34, 6.71], [0.0, 11.48, 6.82], [5.44, 12.05, 7.84], [5.44, 6.12, 7.76], [1.85, 0.36, 7.79], [9.1, 6.65, 7.79], [9.02, 0.36, 7.79], [1.78, 6.65, 7.79], [5.44, 3.82, 7.74], [5.44, 9.69, 7.84], [1.82, 2.72, 7.71], [9.07, 9.06, 7.84], [9.05, 2.72, 7.71], [1.81, 9.06, 7.83], [0.0, 5.35, 8.5], [3.85, 1.12, 8.66], [7.02, 1.12, 8.66], [3.62, 3.26, 8.61], [7.25, 3.26, 8.61], [0.0, 3.21, 8.6], [3.39, 5.39, 8.79], [7.48, 5.39, 8.79], [0.0, 1.06, 8.92], [5.44, 7.25, 9.65], [2.0, 11.48, 9.73], [8.87, 11.48, 9.73], [5.44, 9.35, 9.9], [1.82, 9.41, 9.89], [9.05, 9.41, 9.89], [1.63, 7.3, 9.92], [9.24, 7.3, 9.92], [5.44, 11.43, 10.02], [0.0, 12.23, 10.85], [0.0, 6.01, 10.84], [7.24, 0.44, 10.85], [3.61, 6.46, 10.85], [3.63, 0.44, 10.85], [7.26, 6.46, 10.85], [0.0, 3.62, 10.79], [0.0, 9.81, 10.86], [7.25, 2.94, 10.8], [3.62, 9.0, 10.87], [3.62, 2.94, 10.8], [7.25, 9.0, 10.87], [5.43, 5.33, 11.7], [9.21, 1.15, 11.8], [1.66, 1.15, 11.8], [9.06, 3.25, 11.89], [1.81, 3.25, 11.89], [5.43, 3.25, 11.89], [8.9, 5.33, 11.98], [1.97, 5.33, 11.98], [5.43, 1.15, 12.06], [0.0, 7.28, 12.76], [7.4, 11.46, 12.84], [3.46, 11.46, 12.84], [0.0, 9.38, 12.93], [7.25, 9.38, 12.93], [3.62, 9.38, 12.93], [7.1, 7.28, 13.02], [3.77, 7.28, 13.02], [0.0, 11.46, 13.12], [5.43, 12.2, 13.98], [5.43, 6.07, 13.98], [1.81, 0.37, 13.98], [9.06, 6.51, 13.98], [9.06, 0.37, 13.98], [1.81, 6.51, 13.98], [5.43, 3.65, 13.98], [5.43, 9.78, 13.98], [1.81, 2.91, 13.98], [9.06, 9.04, 13.98], [9.06, 2.91, 13.98], [1.81, 9.04, 13.98], [0.0, 5.33, 14.84], [3.77, 1.15, 14.94], [7.1, 1.15, 14.94], [3.62, 3.25, 15.02], [7.25, 3.25, 15.02], [0.0, 3.25, 15.02], [3.46, 5.33, 15.12], [7.4, 5.33, 15.12], [0.0, 1.15, 15.2], [5.43, 7.28, 15.9], [1.97, 11.46, 15.98], [8.9, 11.46, 15.98], [5.43, 9.38, 16.07], [1.81, 9.38, 16.07], [9.06, 9.38, 16.07], [1.66, 7.28, 16.16], [9.21, 7.28, 16.16], [5.43, 11.46, 16.25], [0.0, 12.2, 17.12], [0.0, 6.07, 17.12], [7.25, 0.37, 17.12], [3.62, 6.51, 17.12], [3.62, 0.37, 17.12], [7.25, 6.51, 17.12], [0.0, 3.65, 17.12], [0.0, 9.78, 17.12], [7.25, 2.91, 17.12], [3.62, 9.04, 17.12], [3.62, 2.91, 17.12], [7.25, 9.04, 17.12], [5.43, 5.33, 17.98], [9.21, 1.15, 18.08], [1.66, 1.15, 18.08], [9.06, 3.25, 18.16], [1.81, 3.25, 18.16], [5.43, 3.25, 18.16], [8.9, 5.33, 18.25], [1.97, 5.33, 18.25], [5.43, 1.15, 18.34], [0.0, 7.28, 19.03], [7.4, 11.46, 19.12], [3.46, 11.46, 19.12], [0.0, 9.38, 19.21], [7.25, 9.38, 19.21], [3.62, 9.38, 19.21], [7.08, 7.29, 19.29], [3.75, 7.28, 19.31], [0.0, 11.46, 19.38], [5.44, 12.16, 20.21], [5.43, 6.08, 20.23], [1.82, 0.35, 20.21], [9.06, 6.54, 20.18], [9.05, 0.37, 20.19], [1.8, 6.54, 20.23], [5.43, 3.66, 20.27], [5.43, 9.75, 20.29], [1.82, 2.89, 20.26], [9.06, 9.06, 20.25], [9.06, 2.91, 20.27], [1.81, 9.07, 20.29], [10.86, 5.27, 21.07], [3.8, 1.16, 21.23], [7.07, 1.2, 21.16], [3.62, 3.27, 21.27], [7.25, 3.3, 21.33], [0.0, 3.19, 21.32], [3.43, 5.34, 21.48], [7.41, 5.37, 21.34], [0.01, 1.1, 21.42], [5.41, 7.2, 22.18], [2.03, 11.51, 22.28], [8.81, 11.48, 22.2], [5.44, 9.35, 22.44], [1.79, 9.39, 22.44], [9.05, 9.39, 22.38], [1.6, 7.25, 22.42], [9.3, 7.27, 22.35], [5.43, 11.48, 22.52], [10.77, 12.18, 23.25], [10.8, 5.92, 23.19], [7.29, 0.49, 23.21], [3.57, 6.66, 23.31], [3.66, 0.35, 23.25], [7.36, 6.55, 23.23], [0.16, 3.55, 23.41], [10.84, 9.91, 23.3], [7.09, 2.92, 23.41], [3.61, 8.94, 23.36], [3.63, 2.84, 23.37], [7.27, 8.89, 23.34], [5.56, 5.49, 24.44], [9.19, 1.18, 24.18], [1.6, 1.0, 24.48], [9.05, 3.22, 24.69], [1.92, 3.24, 24.53], [5.34, 3.28, 24.54], [8.89, 5.24, 24.18], [1.87, 5.48, 24.55], [5.5, 1.0, 24.64], [9.08, 11.43, 39.55], [7.72, 1.2, 38.29], [10.42, 1.21, 38.29], [0.92, 3.25, 37.18], [9.07, 1.21, 35.95], [7.71, 3.25, 34.73], [10.44, 3.25, 34.73], [0.92, 1.21, 33.5], [9.07, 11.43, 32.33], [7.72, 1.24, 31.06], [10.43, 1.23, 31.05], [0.93, 3.25, 29.8], [9.08, 1.23, 28.6], [7.73, 11.34, 27.48], [10.42, 11.31, 27.44], [0.96, 1.05, 26.43], [3.64, 11.43, 39.55], [2.29, 1.2, 38.29], [4.99, 1.21, 38.29], [6.36, 3.25, 37.18], [3.64, 1.21, 35.95], [2.28, 3.25, 34.73], [5.0, 3.25, 34.73], [6.36, 1.21, 33.5], [3.64, 11.43, 32.33], [2.28, 1.22, 31.12], [5.0, 1.22, 31.1], [6.35, 3.26, 29.8], [3.63, 1.26, 28.68], [2.29, 11.36, 27.6], [4.98, 11.36, 27.65], [6.27, 1.07, 26.51], [9.08, 3.25, 39.55], [7.72, 5.29, 38.29], [10.42, 5.3, 38.29], [0.92, 7.34, 37.18], [9.07, 5.29, 35.95], [7.71, 7.34, 34.73], [10.44, 7.34, 34.73], [0.92, 5.3, 33.5], [9.07, 3.25, 32.33], [7.72, 5.28, 31.05], [10.43, 5.27, 31.05], [0.88, 7.34, 29.9], [9.07, 5.27, 28.58], [7.73, 3.25, 27.23], [10.4, 3.24, 27.2], [1.02, 5.44, 26.44], [3.64, 3.25, 39.55], [2.29, 5.29, 38.29], [4.99, 5.3, 38.29], [6.36, 7.34, 37.18], [3.64, 5.29, 35.95], [2.28, 7.34, 34.73], [5.0, 7.34, 34.73], [6.36, 5.3, 33.5], [3.64, 3.25, 32.33], [2.28, 5.29, 31.11], [5.0, 5.29, 31.11], [6.39, 7.34, 29.88], [3.64, 5.25, 28.67], [2.27, 3.23, 27.28], [4.99, 3.29, 27.28], [6.3, 5.45, 26.4], [9.08, 7.34, 39.55], [7.72, 9.38, 38.29], [10.42, 9.38, 38.29], [0.92, 11.43, 37.18], [9.07, 9.38, 35.95], [7.71, 11.43, 34.73], [10.44, 11.43, 34.73], [0.92, 9.38, 33.5], [9.07, 7.34, 32.33], [7.72, 9.38, 31.1], [10.43, 9.39, 31.1], [0.89, 11.43, 29.9], [9.08, 9.38, 28.66], [7.73, 7.44, 27.43], [10.43, 7.44, 27.44], [1.02, 9.37, 26.23], [3.64, 7.34, 39.55], [2.29, 9.38, 38.29], [4.99, 9.38, 38.29], [6.36, 11.43, 37.18], [3.64, 9.38, 35.95], [2.28, 11.43, 34.73], [5.0, 11.43, 34.73], [6.36, 9.38, 33.5], [3.64, 7.34, 32.33], [2.28, 9.38, 31.14], [5.0, 9.38, 31.14], [6.4, 11.43, 29.92], [3.63, 9.38, 28.76], [2.3, 7.4, 27.61], [4.99, 7.4, 27.58], [6.29, 9.4, 26.24]], "relaxed_positions_A": [[0.0, 7.45, 6.53], [7.38, 11.36, 6.67], [3.5, 11.36, 6.67], [0.0, 9.47, 6.78], [7.25, 9.35, 6.79], [3.63, 9.35, 6.79], [7.14, 7.33, 6.71], [3.74, 7.34, 6.71], [0.0, 11.48, 6.82], [5.44, 12.05, 7.84], [5.44, 6.12, 7.76], [1.85, 0.36, 7.79], [9.1, 6.65, 7.79], [9.02, 0.36, 7.79], [1.78, 6.65, 7.79], [5.44, 3.82, 7.74], [5.44, 9.69, 7.84], [1.82, 2.72, 7.71], [9.07, 9.06, 7.84], [9.05, 2.72, 7.71], [1.81, 9.06, 7.83], [0.0, 5.35, 8.5], [3.85, 1.12, 8.66], [7.02, 1.12, 8.66], [3.62, 3.26, 8.61], [7.25, 3.26, 8.61], [0.0, 3.21, 8.6], [3.39, 5.39, 8.79], [7.48, 5.39, 8.79], [0.0, 1.06, 8.92], [5.44, 7.25, 9.65], [2.0, 11.48, 9.73], [8.87, 11.48, 9.73], [5.44, 9.35, 9.9], [1.82, 9.41, 9.89], [9.05, 9.41, 9.89], [1.63, 7.3, 9.92], [9.24, 7.3, 9.92], [5.44, 11.43, 10.02], [0.0, 12.23, 10.85], [0.0, 6.01, 10.84], [7.24, 0.44, 10.85], [3.61, 6.46, 10.85], [3.63, 0.44, 10.85], [7.26, 6.46, 10.85], [0.0, 3.62, 10.79], [0.0, 9.81, 10.86], [7.25, 2.94, 10.8], [3.62, 9.0, 10.87], [3.62, 2.94, 10.8], [7.25, 9.0, 10.87], [5.43, 5.33, 11.7], [9.21, 1.15, 11.8], [1.66, 1.15, 11.8], [9.06, 3.25, 11.89], [1.81, 3.25, 11.89], [5.43, 3.25, 11.89], [8.9, 5.33, 11.98], [1.97, 5.33, 11.98], [5.43, 1.15, 12.06], [0.0, 7.28, 12.76], [7.4, 11.46, 12.84], [3.46, 11.46, 12.84], [0.0, 9.38, 12.93], [7.25, 9.38, 12.93], [3.62, 9.38, 12.93], [7.1, 7.28, 13.02], [3.77, 7.28, 13.02], [0.0, 11.46, 13.12], [5.43, 12.2, 13.98], [5.43, 6.07, 13.98], [1.81, 0.37, 13.98], [9.06, 6.51, 13.98], [9.06, 0.37, 13.98], [1.81, 6.51, 13.98], [5.43, 3.65, 13.98], [5.43, 9.78, 13.98], [1.81, 2.91, 13.98], [9.06, 9.04, 13.98], [9.06, 2.91, 13.98], [1.81, 9.04, 13.98], [0.0, 5.33, 14.84], [3.77, 1.15, 14.94], [7.1, 1.15, 14.94], [3.62, 3.25, 15.02], [7.25, 3.25, 15.02], [0.0, 3.25, 15.02], [3.46, 5.33, 15.12], [7.4, 5.33, 15.12], [0.0, 1.15, 15.2], [5.43, 7.28, 15.9], [1.97, 11.46, 15.98], [8.9, 11.46, 15.98], [5.43, 9.38, 16.07], [1.81, 9.38, 16.07], [9.06, 9.38, 16.07], [1.66, 7.28, 16.16], [9.21, 7.28, 16.16], [5.43, 11.46, 16.25], [0.0, 12.2, 17.12], [0.0, 6.07, 17.12], [7.25, 0.37, 17.12], [3.62, 6.51, 17.12], [3.62, 0.37, 17.12], [7.25, 6.51, 17.12], [0.0, 3.65, 17.12], [0.0, 9.78, 17.12], [7.25, 2.91, 17.12], [3.62, 9.04, 17.12], [3.62, 2.91, 17.12], [7.25, 9.04, 17.12], [5.43, 5.33, 17.98], [9.21, 1.15, 18.08], [1.66, 1.15, 18.08], [9.06, 3.25, 18.16], [1.81, 3.25, 18.16], [5.43, 3.25, 18.16], [8.9, 5.33, 18.25], [1.97, 5.33, 18.25], [5.43, 1.15, 18.34], [0.0, 7.28, 19.03], [7.4, 11.46, 19.12], [3.46, 11.46, 19.12], [0.0, 9.38, 19.21], [7.25, 9.38, 19.21], [3.62, 9.38, 19.21], [7.09, 7.29, 19.27], [3.75, 7.28, 19.29], [0.0, 11.46, 19.36], [5.44, 12.16, 20.22], [5.43, 6.08, 20.23], [1.82, 0.35, 20.22], [9.06, 6.54, 20.2], [9.05, 0.37, 20.2], [1.8, 6.54, 20.24], [5.43, 3.66, 20.26], [5.43, 9.76, 20.28], [1.82, 2.88, 20.25], [9.05, 9.05, 20.25], [9.06, 2.9, 20.27], [1.81, 9.06, 20.28], [10.86, 5.27, 21.07], [3.8, 1.15, 21.21], [7.08, 1.2, 21.16], [3.62, 3.27, 21.27], [7.26, 3.3, 21.35], [0.0, 3.19, 21.34], [3.44, 5.34, 21.45], [7.4, 5.37, 21.32], [0.01, 1.09, 21.41], [5.42, 7.21, 22.14], [2.03, 11.51, 22.25], [8.81, 11.48, 22.19], [5.45, 9.36, 22.43], [1.79, 9.39, 22.43], [9.05, 9.38, 22.41], [1.6, 7.25, 22.4], [9.3, 7.27, 22.35], [5.44, 11.48, 22.5], [10.78, 12.19, 23.25], [10.81, 5.91, 23.2], [7.28, 0.5, 23.22], [3.59, 6.65, 23.31], [3.65, 0.34, 23.26], [7.34, 6.53, 23.23], [0.18, 3.55, 23.41], [10.85, 9.93, 23.3], [7.06, 2.91, 23.42], [3.62, 8.93, 23.33], [3.63, 2.83, 23.35], [7.26, 8.88, 23.34], [5.49, 5.49, 24.37], [9.2, 1.22, 24.11], [1.63, 1.0, 24.45], [9.05, 3.21, 24.74], [1.94, 3.24, 24.52], [5.32, 3.29, 24.52], [8.88, 5.19, 24.11], [1.94, 5.46, 24.5], [5.46, 0.99, 24.62], [9.06, 11.43, 39.59], [7.71, 1.21, 38.33], [10.41, 1.21, 38.33], [0.91, 3.26, 37.22], [9.06, 1.21, 35.98], [7.7, 3.26, 34.77], [10.42, 3.26, 34.77], [0.91, 1.21, 33.53], [9.06, 11.43, 32.36], [7.7, 1.23, 31.11], [10.42, 1.24, 31.1], [0.91, 3.26, 29.8], [9.07, 1.23, 28.67], [7.71, 11.34, 27.54], [10.4, 11.33, 27.53], [0.91, 1.05, 26.4], [3.63, 11.43, 39.59], [2.27, 1.21, 38.33], [4.98, 1.21, 38.33], [6.35, 3.26, 37.22], [3.63, 1.21, 35.98], [2.27, 3.26, 34.77], [4.99, 3.26, 34.77], [6.35, 1.21, 33.53], [3.63, 11.43, 32.36], [2.26, 1.22, 31.13], [4.98, 1.23, 31.1], [6.35, 3.27, 29.8], [3.61, 1.28, 28.67], [2.28, 11.41, 27.62], [4.96, 11.4, 27.67], [6.28, 1.06, 26.49], [9.06, 3.26, 39.59], [7.71, 5.3, 38.33], [10.41, 5.3, 38.33], [0.91, 7.34, 37.22], [9.06, 5.3, 35.98], [7.7, 7.34, 34.77], [10.42, 7.35, 34.77], [0.91, 5.3, 33.53], [9.06, 3.26, 32.36], [7.71, 5.28, 31.09], [10.42, 5.28, 31.1], [0.88, 7.34, 29.93], [9.07, 5.29, 28.64], [7.71, 3.25, 27.31], [10.41, 3.26, 27.29], [0.99, 5.48, 26.4], [3.63, 3.26, 39.59], [2.27, 5.3, 38.33], [4.98, 5.3, 38.33], [6.35, 7.34, 37.22], [3.63, 5.3, 35.98], [2.27, 7.34, 34.77], [4.99, 7.35, 34.77], [6.35, 5.3, 33.53], [3.63, 3.26, 32.36], [2.27, 5.29, 31.11], [4.99, 5.3, 31.13], [6.37, 7.34, 29.92], [3.63, 5.25, 28.66], [2.25, 3.24, 27.25], [5.0, 3.31, 27.25], [6.32, 5.49, 26.35], [9.06, 7.34, 39.59], [7.71, 9.38, 38.33], [10.41, 9.39, 38.33], [0.91, 11.43, 37.22], [9.06, 9.39, 35.98], [7.7, 11.43, 34.77], [10.42, 11.43, 34.77], [0.91, 9.39, 33.53], [9.06, 7.35, 32.36], [7.7, 9.39, 31.16], [10.42, 9.39, 31.15], [0.89, 11.44, 29.93], [9.06, 9.39, 28.73], [7.72, 7.46, 27.52], [10.41, 7.45, 27.54], [0.98, 9.38, 26.29], [3.63, 7.34, 39.59], [2.27, 9.38, 38.33], [4.98, 9.39, 38.33], [6.35, 11.43, 37.22], [3.63, 9.39, 35.98], [2.27, 11.43, 34.77], [4.99, 11.43, 34.77], [6.35, 9.39, 33.53], [3.63, 7.35, 32.36], [2.27, 9.39, 31.15], [4.99, 9.38, 31.15], [6.38, 11.43, 29.94], [3.62, 9.38, 28.75], [2.29, 7.37, 27.64], [4.98, 7.37, 27.61], [6.28, 9.41, 26.29]], "largest_force_eV_per_A": 0.048}, "run_times": ["structure search with the learned potential PET-MAD and D3 (276 atoms): 715 s on 16 vCPUs (AMD EPYC).", "r²SCAN+rVV10 potentials and edges of a bulk crystal in our DFT code (30 atoms): 14 s on 16 vCPUs (Intel Xeon).", "HSE06 band edges of a bulk crystal in our DFT code (30 atoms): 16 s on 60 vCPUs (AMD EPYC).", "r²SCAN+rVV10 relaxation of a slab in our DFT code, 3 runs (96 to 276 atoms): 353 to 2,081 s each on 16 vCPUs (Intel Xeon).", "r²SCAN+rVV10 single point of a slab in our DFT code, 2 runs (180 to 276 atoms): 268 to 1,175 s each on 60 vCPUs (Intel Xeon).", "r²SCAN+rVV10 single point of a slab in our DFT code (96 atoms): 241 s on 16 vCPUs (AMD EPYC)."]}